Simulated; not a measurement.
{"formula": "FrCuGaF6", "space_group": "Imma", "property": "band gap", "method": {"name": "HSE06, without phonons or spin–orbit coupling, but for the values that name the coupling", "program": "dft", "known_error": "In our tests on 44 magnetic insulators of 3d metals, HSE06 missed the measured gap, mostly an edge of absorption, by 0.7 eV on average, and was usually too wide."}, "notes": ["Excitations within a partly filled d shell can absorb light far below this gap.", "That is with the moments along c, and is only an estimate, since a magnet's band edges may be other states in the two methods.", "Coordinates of k are in the reciprocal axes of the conventional cell.", "The remaining notes are on the crystal's structure and ground state.", "Nearly all the compounds of Fr from which the hull is built are copies of like elements' compounds, so a missing competing phase is likelier than usual.", "r²SCAN can choose the wrong magnetic order, or give one to a crystal that really has none."], "values": {"band_gap_eV": 4.53, "gap_type": "indirect", "valence_top_at": "Γ", "conduction_bottom_at": "zone-boundary point k = (0.5, 0, 0.5)", "least_direct_gap_eV": 4.58, "least_direct_gap_at": "zone-boundary point k = (0.5, 0, 0.5)", "band_gap_with_spin_orbit_eV": 4.52, "sizes_of_the_largest_moments_within_atomic_spheres_μB": {"Cu": 0.83}}, "structure": {"cell": {"a": 7.093, "b": 7.413, "c": 10.506}, "sites": [["Fr", "4e", 0, 0.25, 0.6231], ["Cu", "4c", 0.25, 0.25, 0.25], ["Ga", "4a", 0, 0, 0], ["F", "4e", 0, 0.25, 0.3125], ["F", "4e", 0, 0.25, 0.9439], ["F", "16j", 0.1885, 0.047, 0.12]], "relaxed_in": "r²SCAN", "starting_structure": "a guess, made by putting other elements into another crystal's structure, with its cell estimated from like compounds, by learned potentials and a fit to DFT's volumes"}, "ground_state": {"method": "r²SCAN", "program": "dft", "energy_above_hull_meV_per_atom": 0, "band_gap_eV": 1.16, "band_gap_with_spin_orbit_eV": 1.15, "magnetic_order": "antiferromagnetic"}, "notes_on_the_results": {"notes": ["The gap with spin–orbit coupling is HSE06's, less the 0.01 eV that the coupling takes from the gap in r²SCAN on this structure."]}, "run_times": {"this_property": ["HSE06 single point with band energies (18 atoms, 3×3×3 k-mesh, bands at 6 k-points, spin-polarised): 45 s on 32 vCPUs (Intel Xeon)."]}}